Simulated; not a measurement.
{"series": "N at the Σ13 (510)[001] symmetric tilt boundary of bcc metals", "what_changes": "the host", "about": "These values are gathered from the members' own records, and the series may have further members that aren't given here. A pair of members is compared in the methods that have both. The methods disagree on it if two put it in opposite orders, each by more than any stated margin, and it's otherwise too close to tell if one is within that margin. Signs are counted likewise. A percentage is null where the mean size is within the margin. Agreement between methods doesn't show that they're right.", "quantities": [{"quantity": "segregation energy, in eV: the guest's lowest form at the boundary less its lowest in the bulk, so negative where it's bound", "methods_and_checks": ["r²SCAN relaxations, from a learned potential's search, with the other methods as single points on those structures, scaled to their own lattices. They're at 0 K, with one guest in a small periodic cell. In our tests on 14 cases in metals, twice the area moved the lowest segregation energy by 0.04 eV on average (6% of the mean size, and at most 0.20 eV), and the change in the work of separation by 0.05 eV on average (5% of the mean size, and at most 0.39 eV). Harder searches on other potentials found a form over 0.05 eV lower, in the bulk or at the boundary, in none of 40 random cases, and on the faces in 1 of 40. This sort missed its lab check, of segregation energies in metals. Differences between guests' enthalpies in one metal were off by 0.43 eV, or 139% of their measured size. The median of three of our higher-energy boundaries stood for a polycrystal. Ours is the lowest site's energy at 0 K, while a measurement is made hot, and averages over many sites."], "members": [{"member": "Mo", "r²SCAN": -1.93, "PBEsol": -1.93, "RPBE": -1.79}, {"member": "W", "r²SCAN": -2.71, "PBEsol": -2.56, "RPBE": -2.51}], "agreement": {"margin": 0.05, "all methods": {"on_each_member's_sign": {"agree": 2, "disagree": 0}, "on_each_pair's_order": {"agree": 1, "disagree": 0}}, "PBEsol against r²SCAN": {"on_each_member's_sign": {"agree": 2, "disagree": 0}, "on_each_pair's_order": {"agree": 1, "disagree": 0}, "mean_difference": 0.075, "mean_absolute_difference_as_percent_of_the_mean_size": 3.2, "mean_absolute_difference_in_changes_between_members_as_percent_of_their_mean_size": 19.2}, "RPBE against r²SCAN": {"on_each_member's_sign": {"agree": 2, "disagree": 0}, "on_each_pair's_order": {"agree": 1, "disagree": 0}, "mean_difference": 0.17, "mean_absolute_difference_as_percent_of_the_mean_size": 7.3, "mean_absolute_difference_in_changes_between_members_as_percent_of_their_mean_size": 7.7}}}, {"quantity": "change in the ideal work of separation, in eV for each guest, when the boundary is parted into two free faces, with the guest in its lowest form on or just under either face", "methods_and_checks": ["r²SCAN relaxations, from a learned potential's search, with the other methods as single points on those structures, scaled to their own lattices. They're at 0 K, with one guest in a small periodic cell. In our tests on 14 cases in metals, twice the area moved the lowest segregation energy by 0.04 eV on average (6% of the mean size, and at most 0.20 eV), and the change in the work of separation by 0.05 eV on average (5% of the mean size, and at most 0.39 eV). Harder searches on other potentials found a form over 0.05 eV lower, in the bulk or at the boundary, in none of 40 random cases, and on the faces in 1 of 40. This sort passed its lab check, of the sign of a guest's effect on cohesion in metals. Most of those measurements are loose, and the size of the change is unchecked."], "members": [{"member": "Mo", "r²SCAN": -1.04, "PBEsol": -0.93, "RPBE": -0.98}, {"member": "W", "note": "The host's moves on the faces count from a stored cell, which moves by up to 0.3 Å with no guest.", "r²SCAN": -1.29, "PBEsol": -1.25, "RPBE": -1.22}], "agreement": {"margin": 0.05, "all methods": {"on_each_member's_sign": {"agree": 2, "disagree": 0}, "on_each_pair's_order": {"agree": 1, "disagree": 0}}, "PBEsol against r²SCAN": {"on_each_member's_sign": {"agree": 2, "disagree": 0}, "on_each_pair's_order": {"agree": 1, "disagree": 0}, "mean_difference": 0.075, "mean_absolute_difference_as_percent_of_the_mean_size": 6.4, "mean_absolute_difference_in_changes_between_members_as_percent_of_their_mean_size": 28.0}, "RPBE against r²SCAN": {"on_each_member's_sign": {"agree": 2, "disagree": 0}, "on_each_pair's_order": {"agree": 1, "disagree": 0}, "mean_difference": 0.065, "mean_absolute_difference_as_percent_of_the_mean_size": 5.6, "mean_absolute_difference_in_changes_between_members_as_percent_of_their_mean_size": 4.0}}}]}